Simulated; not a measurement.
{"property": "hyperfine couplings of a paramagnetic defect, as ESR and ENDOR would see them", "host": "zinc-blende GaAs", "formula": "GaAs", "defect": "Fe on a site of Ga", "symbol": "Fe_Ga", "charge": -1, "spin_S": "2", "method": "HSE06 in the plane-wave PAW program VASP 6.6.1 (a patched build), in a supercell at a fixed spin. The starting structure and the spin came from an earlier search over sites, shapes and spins, in r²SCAN and HSE06 in our DFT code.", "no_result": "Its calculation didn't finish. So it has no couplings here, which says nothing of the real defect's.", "run_times": ["an HSE06 relaxation and hyperfine couplings in VASP, with no result as it passed its time limit: 60,004 s on 32 vCPUs (AMD EPYC)."]}